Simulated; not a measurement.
{"series": "Co clusters on monolayer 1T-SnS₂", "what_changes": "the number of atoms", "about": "These values are gathered from the members' own records, and the series may have further members that aren't given here. A pair of members is compared in the methods that have both. The methods disagree on it if two put it in opposite orders, each by more than any stated margin, and it's otherwise too close to tell if one is within that margin. Signs are counted likewise. A percentage is null where the mean size is within the margin. Agreement between methods doesn't show that they're right.", "quantities": [{"quantity": "energy per atom over the bulk metal, in eV", "methods_and_checks": ["Slab DFT in our DFT code, on the lowest flat and heaped clusters that a search with learned potentials and DFT found. Each semilocal method relaxed those, and any hybrid's or VASP's values are single points. A positive binding is a gain. One that breaks or much stretches a bond of the slab counts as reacted, and is used only where no other was found, or where most clusters react. A cluster is heaped if an atom sits on top of others, or stands over 1.2 Å above one and clearly further from the slab, so an upright one counts. Any other is called flat, and can be tilted, puckered or even three-dimensional. Either may be a saddle. This method missed our own marks against measurements. In r²SCAN+rVV10, dimers' binding on metals had a median error of 47% (0.09 eV; always guessing the measured median gives 34%), too strong in 6 of 14, with the right sign in 10 of 11 changes over 0.1 eV. Lone atoms' binding, nearly all on metals, had a median error of 26% (0.53 eV; always guessing the measured median gives 15%), too strong in 21 of 26, with the right sign in 48 of 62 changes over 0.1 eV. Whether the flat cluster of six is the lower gave the observed wetting in 50 of 59 pairs, and wrongly said 'wets' in 9 and 'does not wet' in 0, while guessing that metals alone are wetted gets 50. No nitride, silica or passivated face was among these. The search can miss a form's lowest cluster, and the slab, its mesh or a sheet's cell can be too small. A search of twice the effort from another seed, on 25 random pairs whose surface mostly stays intact, ended over 0.1 eV lower for 8 of 129 structures and as much higher for 1 (by at most 1.2 eV, or 11% of that one's binding against free atoms). It found 6 forms that the first hadn't, and missed 3. With a denser mesh (and a metal one layer thicker) or a wider sheet, the binding per atom of 12 clusters of four against free atoms moved by at most 0.09 eV (2%). Heaped less flat moved by at most 0.11 eV (10% of its mean size), but for one case whose new search missed the lowest heap, by 2.0 eV."], "members": [{"member": "2 atoms", "note": "The surface reacts, and a lower structure may well have been missed.", "r²SCAN+rVV10": 0.75, "PBEsol": 0.37, "rev-vdW-DF2": 0.36}, {"member": "3 atoms", "note": "The surface reacts, and a lower structure may well have been missed.", "r²SCAN+rVV10": 0.57, "PBEsol": 0.24, "rev-vdW-DF2": 0.27}], "agreement": {"margin": 0.04, "all methods": {"on_each_member's_sign": {"agree": 2, "disagree": 0}, "on_each_pair's_order": {"agree": 1, "disagree": 0}}, "PBEsol against r²SCAN+rVV10": {"on_each_member's_sign": {"agree": 2, "disagree": 0}, "on_each_pair's_order": {"agree": 1, "disagree": 0}, "mean_difference": -0.355, "mean_absolute_difference_as_percent_of_the_mean_size": 53.8, "mean_absolute_difference_in_changes_between_members_as_percent_of_their_mean_size": 27.8}, "rev-vdW-DF2 against r²SCAN+rVV10": {"on_each_member's_sign": {"agree": 2, "disagree": 0}, "on_each_pair's_order": {"agree": 1, "disagree": 0}, "mean_difference": -0.345, "mean_absolute_difference_as_percent_of_the_mean_size": 52.3, "mean_absolute_difference_in_changes_between_members_as_percent_of_their_mean_size": 50.0}}}]}